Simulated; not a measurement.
{"material": "Fdd2 PtF₄(010) on P-1 CaGe₂O₅(010)", "family": "junctions of semiconductors and insulators", "design": {"substrate": "CaGe2O5", "film": "PtF4", "fit": 1}, "method": "One abrupt interface between two stoichiometric slabs in vacuum, at 0 K, with the film strained to the substrate. Indices are on the axes of each space group's standard setting. Each crystal was relaxed beforehand in r²SCAN+rVV10 in VASP. The learned potential PET-MAD ranked its faces and endings, and with D3 chose the arrangement, and but for magnetic metals and some other magnets set the film's thinning and inner displacements and each slab's far face, which DFT holds as they are. r²SCAN+rVV10 in our DFT code (PAW, 480 eV, dipole correction) relaxed up to 6 Å on each side of the interface, and the same atoms of each slab alone, for up to three pairs of endings. The values are those of the pair with the highest work of separation less the cost of its two cuts, which is the potential's less what the bare slabs gain in DFT. Band edges are those of the unstrained bulk crystals in HSE06, plus any spin–orbit shift from r²SCAN in VASP, lined up by the atoms' potentials in each slab's middle, and followed to the interface along any field there.", "check_against_measurements": {"summary": "The valence offsets were compared with published measurements on 103 pairs, whatever face was measured, and the conduction offsets on 40, many of them derived from measured gaps. They were 0.91 and 0.93 eV off (root mean square). Half of the valence offsets were within 0.38 eV, but 19 missed by over 1 eV, and the worst by 3.9 eV. Sorted afterwards, those with a face that is said to be made neutral by a partly filled plane, or with a warning of a field, did no better than predicting no change, and those with a gap of over 6 eV were about 1.2 eV off. The work and the dipole are unchecked. About a fifth of the library was added after this comparison: most of its magnets, ordered alloys and semimetals, every crystal of over 24 atoms, and those with Pr, Nd or a noble gas.", "properties": {"valence offset": {"bar": "missed, with a mean error in a change of 0.92 eV, against a bar of 0.35 and 1.76 for predicting no change", "least_change_taken_as_resolved": "0.95 eV"}, "conduction offset": {"bar": "missed, with a mean error in a change of 0.70 eV, against a bar of 0.35 and 1.42 for predicting no change", "least_change_taken_as_resolved": "0.95 eV"}}}, "warnings": ["Nothing tests how far the two crystals would react in time, or whether this interface could be grown. Other faces, endings or oxygen contents can give very different values."], "caution": "Some of these results are doubtful; see the notes after them.", "substrate": {"formula": "CaGe2O5", "space_group": "P-1", "lattice_lengths_A": [5.413, 5.526, 6.858], "face": "(010)", "cells_in_the_ending": 1, "outer_planes_before_relaxing": "O, CaGeO at 1.6 Å, O at 2.0 Å, O₂ at 2.7 Å (the cut goes through a plane of CaGeO₂, and leaves it partly filled, with O)", "on_the_relaxed_bare_face": "each element's outermost atom lies at a depth of 0.0 Å for O, 1.1 Å for Ca and 1.2 Å for Ge", "hse06_gap_eV": 4.67, "r2scan_rvv10_gap_without_spin_orbit_coupling_eV": 3.48, "spin_orbit_coupling_included": true, "bare_ionisation_energy_eV": 8.84, "bare_electron_affinity_eV": 4.17}, "film": {"formula": "PtF4", "space_group": "Fdd2", "lattice_lengths_A": [9.236, 9.595, 5.534], "face": "(010)", "cells_in_the_ending": 1, "outer_planes_before_relaxing": "F, F at 0.8 Å, Pt at 1.6 Å, F₂ at 2.4 Å (the cut goes through a plane of F₂, and leaves it partly filled, with F)", "on_the_relaxed_bare_face": "each element's outermost atom lies at a depth of 0.0 Å for F and 1.5 Å for Pt", "note": "The lattice lengths are the unstrained crystal's, and the bare levels the strained film's.", "hse06_gap_eV": 3.3, "r2scan_rvv10_gap_without_spin_orbit_coupling_eV": 1.82, "spin_orbit_coupling_included": true, "bare_ionisation_energy_eV": 11.83, "bare_electron_affinity_eV": 8.52}, "fit": "3 cells of PtF₄(010) on 2 of CaGe₂O₅(010), with [001] along [100], in 72.7 Å² and 248 atoms; the film is strained by −2.1% and −3.2% in the plane and +3.3% along its normal", "values": {"valence_offset_eV": -0.33, "conduction_offset_eV": -1.7, "work_of_separation_J_per_m2": 1.12, "shortest_distance_across_A": 2.02, "interface_dipole_eV": 2.65, "alignment": "staggered (type II), with the lower conduction edge in PtF₄ and the higher valence edge in CaGe₂O₅"}, "standard_errors": {}, "definitions": {"valence_offset_eV": "The film's valence edge less the substrate's.", "conduction_offset_eV": "The film's conduction edge less the substrate's.", "work_of_separation_J_per_m2": "The energy to part the interface into two relaxed slabs, with the film still strained.", "shortest_distance_across_A": "The shortest distance between an atom of the substrate and one of the film.", "interface_dipole_eV": "How far joining raises the film's levels against the substrate's, from where a common vacuum level puts them."}, "search": ["the learned potential PET-MAD, with D3's dispersion, relaxed 32 placings, and has a work of separation of 1.53 J/m² for this one", "CaGe₂O₅ ends, before relaxing and in one cell of its face, in O, CaGeO at 1.6 Å, O at 2.0 Å, O₂ at 2.7 Å (the cut goes through a plane of CaGeO₂, and leaves it partly filled, with O)", "PtF₄ ends, before relaxing and in one cell of its face, in F, F at 0.8 Å, Pt at 1.6 Å, F₂ at 2.4 Å (the cut goes through a plane of F₂, and leaves it partly filled, with F)"], "other_endings": [], "bonding": "shortest distance across 2.02 Å (Pt–O, the film's atom first); contacts within 1.17 times their covalent radii and 0.7 Å of both atoms' shortest: Pt–O 2.8 per nm² at 2.02 Å, F–Ca 5.5 per nm² at 2.21–2.69 Å", "structure": {"cell_A": [[5.413, 0.0, 0.0], [-2.615, 13.427, 0.0], [0.0, 0.0, 56.0]], "symbols": "O Ca Ge O O O O Ge Ge O O O O Ge Ca O O Ca Ge O O O O Ge Ge O O O O Ge Ca O O Ca Ge O O O O Ge Ge O O O O Ge Ca O O Ca Ge O O O O Ge Ge O O O O Ge Ca O O Ca Ge O O O O Ge Ge O O O O Ge Ca O O Ca Ge O O O O Ge Ge O O O O Ge Ca O O Ca Ge O O O O Ge Ge O O O O Ge Ca O O Ca Ge O O O O Ge Ge O O O O Ge Ca O F F Pt F F F F Pt F F F F Pt F F F F Pt F F F F Pt F F F F Pt F F F F Pt F F F F Pt F F F F Pt F F F F Pt F F F F Pt F F F F Pt F F F F Pt F F F F Pt F F F F Pt F F F F Pt F F F F Pt F F F F Pt F F F F Pt F F F F Pt F F F F Pt F F F F Pt F F F F Pt F F F F Pt F F", "substrate_atoms": 128, "positions_from_the_learned_potential_A": [[2.94, 3.0, 7.52], [2.66, 1.07, 8.66], [3.4, 4.18, 8.67], [-0.59, 5.29, 8.65], [2.25, 5.44, 9.15], [3.71, 2.98, 10.0], [4.62, 0.6, 9.71], [0.63, 5.43, 10.05], [-0.19, 2.08, 10.51], [0.8, 3.57, 10.4], [1.56, 1.28, 10.86], [-0.86, 5.52, 11.44], [1.69, 5.6, 11.79], [3.17, 6.54, 11.84], [2.56, 3.34, 11.89], [4.52, 1.82, 12.15], [2.19, 0.34, 13.49], [0.14, 5.71, 13.68], [-0.39, 2.42, 13.7], [1.08, 3.38, 13.71], [3.76, 3.58, 14.11], [5.2, 1.02, 14.73], [2.03, 5.36, 14.93], [2.18, 3.58, 15.28], [1.48, 0.22, 15.28], [2.32, 1.8, 15.63], [-0.85, 6.14, 15.83], [0.6, 3.58, 16.45], [3.27, 3.78, 16.85], [-0.67, 4.74, 16.86], [4.21, 1.45, 16.87], [0.76, 0.1, 17.06], [-0.21, 5.27, 18.46], [1.76, 3.92, 18.65], [1.23, 0.63, 18.67], [2.7, 1.59, 18.68], [-0.04, 1.79, 19.08], [2.81, 5.95, 19.7], [3.65, 3.57, 19.9], [3.79, 1.79, 20.25], [-0.92, 5.15, 20.25], [3.94, 0.01, 20.6], [0.77, 4.35, 20.8], [2.21, 1.79, 21.42], [4.88, 1.99, 21.82], [0.94, 2.95, 21.83], [1.82, 6.38, 21.84], [3.8, 5.05, 22.05], [1.48, 3.56, 23.37], [3.4, 2.08, 23.66], [4.23, 5.57, 23.7], [0.33, 6.48, 23.64], [2.88, 6.67, 24.02], [4.42, 4.12, 24.67], [-0.18, 1.84, 24.99], [5.29, 0.01, 25.36], [0.75, 3.35, 25.01], [1.38, 4.83, 25.74], [2.3, 2.48, 25.62], [3.72, 0.18, 26.36], [1.06, 0.06, 26.75], [2.39, 1.19, 26.87], [3.12, 4.36, 27.16], [2.02, 2.42, 28.13], [-1.08, 9.71, 7.52], [-1.35, 7.78, 8.66], [-0.61, 10.89, 8.67], [0.8, 12.01, 8.65], [-1.76, 12.16, 9.15], [-0.31, 9.7, 10.0], [0.6, 7.32, 9.71], [2.03, 12.14, 10.05], [1.21, 8.79, 10.51], [2.2, 10.28, 10.4], [2.96, 8.0, 10.86], [0.54, 12.23, 11.44], [-2.33, 12.31, 11.79], [-0.84, 13.25, 11.84], [-1.46, 10.05, 11.89], [0.51, 8.53, 12.15], [3.59, 7.06, 13.49], [1.54, 12.42, 13.68], [1.01, 9.13, 13.7], [2.48, 10.09, 13.71], [-0.26, 10.29, 14.11], [1.19, 7.74, 14.73], [-1.98, 12.07, 14.93], [-1.84, 10.29, 15.28], [2.87, 6.94, 15.28], [3.72, 8.51, 15.63], [0.55, 12.85, 15.83], [1.99, 10.29, 16.45], [-0.75, 10.5, 16.85], [0.72, 11.45, 16.86], [0.2, 8.17, 16.87], [2.16, 6.81, 17.06], [1.19, 11.98, 18.46], [3.16, 10.63, 18.65], [2.63, 7.34, 18.67], [-1.31, 8.3, 18.68], [1.36, 8.5, 19.08], [-1.21, 12.66, 19.7], [-0.36, 10.28, 19.9], [-0.22, 8.5, 20.25], [0.48, 11.86, 20.25], [-0.08, 6.72, 20.6], [2.17, 11.06, 20.8], [3.61, 8.5, 21.42], [0.87, 8.71, 21.82], [2.34, 9.66, 21.83], [-2.2, 13.09, 21.84], [-0.23, 11.78, 22.03], [2.89, 10.19, 23.4], [-0.63, 8.76, 23.74], [0.16, 12.28, 23.69], [1.64, 13.24, 23.72], [-1.19, 13.36, 24.02], [0.4, 10.8, 24.61], [1.23, 8.54, 25.02], [1.32, 6.68, 25.33], [2.11, 10.09, 25.04], [2.76, 11.6, 25.68], [-1.77, 9.3, 25.89], [-0.37, 6.72, 26.07], [2.45, 6.78, 26.74], [3.89, 7.79, 26.83], [-1.26, 11.23, 27.52], [-0.94, 8.42, 28.35], [2.08, 9.85, 48.48], [3.63, 7.59, 47.8], [3.86, 5.88, 46.98], [2.28, 5.13, 47.47], [4.44, 4.07, 46.26], [0.18, 1.91, 45.26], [0.33, 6.3, 46.21], [3.93, 2.9, 44.82], [-0.29, 8.38, 44.43], [-0.25, 3.98, 43.72], [1.11, 6.25, 43.19], [3.86, 6.21, 42.95], [-0.24, 5.15, 42.13], [3.94, 4.0, 41.29], [1.22, 4.03, 41.28], [-0.12, 6.27, 40.52], [-0.14, 1.78, 40.51], [3.84, 7.39, 39.66], [-0.12, 4.04, 38.79], [-0.14, 8.53, 38.82], [3.91, 6.3, 38.02], [1.25, 6.28, 38.03], [2.47, 5.15, 37.17], [1.23, 4.0, 36.33], [3.93, 4.03, 36.32], [-0.15, 1.79, 35.56], [-0.11, 6.25, 35.56], [3.81, 2.91, 34.7], [-0.16, 8.49, 33.9], [-0.17, 3.96, 33.66], [1.24, 6.19, 33.13], [4.09, 6.21, 33.17], [-0.22, 5.16, 32.08], [3.81, 4.25, 31.21], [0.89, 4.02, 30.25], [-0.15, 6.52, 30.66], [4.69, 1.93, 30.91], [3.61, 7.38, 29.84], [4.72, 2.82, 28.2], [3.65, 5.78, 28.75], [2.02, 0.9, 48.48], [0.96, 12.07, 47.8], [1.18, 10.36, 46.98], [-0.39, 9.61, 47.47], [1.76, 8.55, 46.26], [2.92, 6.38, 45.26], [3.07, 10.78, 46.21], [1.26, 7.38, 44.82], [2.45, 12.85, 44.43], [2.49, 8.46, 43.72], [-1.57, 10.73, 43.19], [1.19, 10.69, 42.95], [2.5, 9.63, 42.13], [1.26, 8.48, 41.29], [-1.45, 8.5, 41.28], [2.62, 10.75, 40.52], [2.6, 6.25, 40.51], [1.16, 11.86, 39.66], [2.62, 8.51, 38.79], [2.6, 13.01, 38.82], [1.23, 10.78, 38.02], [-1.43, 10.76, 38.03], [-0.21, 9.63, 37.17], [-1.44, 8.48, 36.33], [1.25, 8.5, 36.32], [2.59, 6.27, 35.56], [2.63, 10.73, 35.56], [1.13, 7.39, 34.7], [2.58, 12.97, 33.91], [2.53, 8.54, 33.73], [-1.46, 10.74, 33.09], [1.16, 10.81, 33.15], [2.41, 9.78, 32.21], [1.0, 8.86, 31.38], [-1.59, 8.86, 31.11], [2.62, 11.0, 30.61], [2.53, 6.47, 31.13], [1.38, 12.26, 29.69], [2.06, 8.16, 29.08], [1.85, 11.33, 28.06], [-0.65, 5.37, 48.48], [0.89, 3.11, 47.8], [1.12, 1.4, 46.98], [4.96, 0.65, 47.47], [-0.91, 13.02, 46.26], [0.25, 10.86, 45.26], [3.01, 1.82, 46.21], [-1.42, 11.85, 44.82], [2.39, 3.9, 44.43], [-0.18, 12.93, 43.72], [3.78, 1.77, 43.19], [1.12, 1.74, 42.95], [2.44, 0.68, 42.13], [-1.41, 12.95, 41.29], [1.28, 12.98, 41.28], [2.56, 1.79, 40.52], [-0.08, 10.73, 40.51], [1.1, 2.91, 39.66], [-0.06, 12.99, 38.79], [2.54, 4.06, 38.82], [1.17, 1.82, 38.02], [3.92, 1.8, 38.03], [5.15, 0.68, 37.17], [1.29, 12.95, 36.33], [-1.42, 12.98, 36.32], [-0.09, 10.75, 35.56], [2.57, 1.78, 35.56], [-1.54, 11.86, 34.7], [2.53, 4.0, 33.87], [-0.11, 13.03, 33.92], [3.79, 1.78, 33.12], [1.03, 1.83, 33.17], [2.28, 0.71, 32.34], [-1.61, 13.0, 31.53], [1.08, 12.98, 31.49], [2.13, 1.82, 30.74], [-0.08, 11.01, 29.77], [0.59, 2.2, 29.54], [0.07, 13.32, 28.77], [0.08, 0.2, 29.17]], "relaxed_positions_A": [[2.94, 3.0, 7.52], [2.66, 1.07, 8.66], [3.4, 4.18, 8.67], [-0.59, 5.29, 8.65], [2.25, 5.44, 9.15], [3.71, 2.98, 10.0], [4.62, 0.6, 9.71], [0.63, 5.43, 10.05], [-0.19, 2.08, 10.51], [0.8, 3.57, 10.4], [1.56, 1.28, 10.86], [-0.86, 5.52, 11.44], [1.69, 5.6, 11.79], [3.17, 6.54, 11.84], [2.56, 3.34, 11.89], [4.52, 1.82, 12.15], [2.19, 0.34, 13.49], [0.14, 5.71, 13.68], [-0.39, 2.42, 13.7], [1.08, 3.38, 13.71], [3.76, 3.58, 14.11], [5.2, 1.02, 14.73], [2.03, 5.36, 14.93], [2.18, 3.58, 15.28], [1.48, 0.22, 15.28], [2.32, 1.8, 15.63], [-0.85, 6.14, 15.83], [0.6, 3.58, 16.45], [3.27, 3.78, 16.85], [-0.67, 4.74, 16.86], [4.21, 1.45, 16.87], [0.76, 0.1, 17.06], [-0.21, 5.27, 18.46], [1.76, 3.92, 18.65], [1.23, 0.63, 18.67], [2.7, 1.59, 18.68], [-0.04, 1.79, 19.08], [2.81, 5.95, 19.7], [3.65, 3.57, 19.9], [3.79, 1.79, 20.25], [-0.92, 5.15, 20.25], [3.94, 0.01, 20.6], [0.77, 4.35, 20.8], [2.21, 1.79, 21.42], [4.88, 1.99, 21.82], [0.94, 2.95, 21.83], [1.82, 6.38, 21.84], [3.8, 5.05, 22.06], [1.47, 3.54, 23.38], [3.41, 2.09, 23.64], [4.22, 5.57, 23.7], [0.32, 6.49, 23.67], [2.89, 6.67, 24.04], [4.41, 4.12, 24.68], [-0.19, 1.84, 25.05], [5.28, 0.0, 25.38], [0.75, 3.34, 25.02], [1.39, 4.82, 25.74], [2.32, 2.46, 25.61], [3.74, 0.16, 26.41], [1.08, 0.02, 26.76], [2.39, 1.18, 26.86], [3.18, 4.37, 27.08], [2.01, 2.41, 28.11], [-1.08, 9.71, 7.52], [-1.35, 7.78, 8.66], [-0.61, 10.89, 8.67], [0.8, 12.01, 8.65], [-1.76, 12.16, 9.15], [-0.31, 9.7, 10.0], [0.6, 7.32, 9.71], [2.03, 12.14, 10.05], [1.21, 8.79, 10.51], [2.2, 10.28, 10.4], [2.96, 8.0, 10.86], [0.54, 12.23, 11.44], [-2.33, 12.31, 11.79], [-0.84, 13.25, 11.84], [-1.46, 10.05, 11.89], [0.51, 8.53, 12.15], [3.59, 7.06, 13.49], [1.54, 12.42, 13.68], [1.01, 9.13, 13.7], [2.48, 10.09, 13.71], [-0.26, 10.29, 14.11], [1.19, 7.74, 14.73], [-1.98, 12.07, 14.93], [-1.84, 10.29, 15.28], [2.87, 6.94, 15.28], [3.72, 8.51, 15.63], [0.55, 12.85, 15.83], [1.99, 10.29, 16.45], [-0.75, 10.5, 16.85], [0.72, 11.45, 16.86], [0.2, 8.17, 16.87], [2.16, 6.81, 17.06], [1.19, 11.98, 18.46], [3.16, 10.63, 18.65], [2.63, 7.34, 18.67], [-1.31, 8.3, 18.68], [1.36, 8.5, 19.08], [-1.21, 12.66, 19.7], [-0.36, 10.28, 19.9], [-0.22, 8.5, 20.25], [0.48, 11.86, 20.25], [-0.08, 6.72, 20.6], [2.17, 11.06, 20.8], [3.61, 8.5, 21.42], [0.87, 8.71, 21.82], [2.34, 9.66, 21.83], [-2.2, 13.09, 21.84], [-0.22, 11.77, 22.05], [2.87, 10.18, 23.41], [-0.63, 8.76, 23.71], [0.15, 12.28, 23.71], [1.63, 13.24, 23.74], [-1.2, 13.35, 24.04], [0.37, 10.82, 24.67], [1.19, 8.54, 25.08], [1.32, 6.67, 25.34], [2.1, 10.07, 25.04], [2.76, 11.58, 25.68], [-1.77, 9.27, 25.87], [-0.36, 6.67, 26.13], [2.46, 6.76, 26.75], [3.89, 7.77, 26.82], [-1.14, 11.17, 27.35], [-0.98, 8.41, 28.36], [2.08, 9.87, 48.46], [3.63, 7.61, 47.78], [3.86, 5.9, 46.96], [2.28, 5.15, 47.45], [4.43, 4.09, 46.24], [0.18, 1.93, 45.24], [0.33, 6.32, 46.19], [3.93, 2.92, 44.8], [-0.29, 8.4, 44.41], [-0.25, 4.0, 43.71], [1.1, 6.27, 43.17], [3.86, 6.23, 42.93], [-0.24, 5.17, 42.11], [3.94, 4.02, 41.27], [1.22, 4.05, 41.26], [-0.12, 6.29, 40.5], [-0.14, 1.8, 40.49], [3.83, 7.41, 39.64], [-0.12, 4.06, 38.77], [-0.14, 8.55, 38.8], [3.9, 6.32, 38.0], [1.25, 6.3, 38.02], [2.47, 5.17, 37.15], [1.23, 4.02, 36.31], [3.93, 4.05, 36.31], [-0.15, 1.81, 35.54], [-0.11, 6.27, 35.54], [3.8, 2.93, 34.69], [-0.15, 8.52, 33.88], [-0.18, 3.99, 33.69], [1.22, 6.23, 33.11], [4.12, 6.25, 33.18], [-0.23, 5.18, 32.09], [3.85, 4.19, 31.24], [0.9, 3.98, 30.17], [-0.14, 6.49, 30.62], [4.74, 1.87, 30.92], [3.59, 7.33, 29.84], [4.7, 2.7, 28.25], [3.62, 5.73, 28.77], [2.02, 0.92, 48.46], [0.95, 12.09, 47.78], [1.18, 10.38, 46.96], [-0.39, 9.63, 47.45], [1.76, 8.57, 46.24], [2.92, 6.4, 45.24], [3.07, 10.8, 46.19], [1.25, 7.4, 44.8], [2.45, 12.87, 44.41], [2.49, 8.48, 43.71], [-1.57, 10.75, 43.17], [1.18, 10.71, 42.93], [2.5, 9.65, 42.11], [1.26, 8.5, 41.27], [-1.46, 8.52, 41.26], [2.62, 10.77, 40.5], [2.6, 6.27, 40.49], [1.16, 11.88, 39.64], [2.61, 8.53, 38.77], [2.6, 13.03, 38.8], [1.23, 10.8, 38.0], [-1.43, 10.78, 38.02], [-0.21, 9.65, 37.15], [-1.45, 8.5, 36.31], [1.25, 8.52, 36.31], [2.59, 6.29, 35.54], [2.63, 10.75, 35.54], [1.13, 7.41, 34.69], [2.59, 13.01, 33.89], [2.54, 8.55, 33.73], [-1.45, 10.76, 33.08], [1.21, 10.83, 33.16], [2.44, 9.77, 32.2], [1.03, 8.83, 31.39], [-1.59, 8.82, 31.11], [2.66, 10.97, 30.62], [2.58, 6.4, 31.15], [1.46, 12.28, 29.71], [2.03, 8.11, 29.1], [1.95, 11.38, 28.08], [-0.66, 5.4, 48.46], [0.89, 3.14, 47.78], [1.12, 1.43, 46.96], [4.96, 0.67, 47.45], [-0.92, 13.04, 46.24], [0.24, 10.88, 45.24], [3.01, 1.85, 46.19], [-1.42, 11.87, 44.8], [2.39, 3.92, 44.41], [-0.19, 12.95, 43.71], [3.78, 1.79, 43.17], [1.12, 1.76, 42.93], [2.44, 0.7, 42.11], [-1.42, 12.97, 41.27], [1.28, 13.0, 41.26], [2.56, 1.81, 40.5], [-0.08, 10.75, 40.49], [1.1, 2.93, 39.64], [-0.06, 13.01, 38.77], [2.54, 4.08, 38.8], [1.17, 1.84, 38.0], [3.92, 1.82, 38.02], [5.14, 0.7, 37.15], [1.29, 12.97, 36.31], [-1.42, 13.0, 36.31], [-0.09, 10.77, 35.54], [2.57, 1.8, 35.54], [-1.55, 11.88, 34.69], [2.55, 4.05, 33.85], [-0.1, 13.04, 33.91], [3.81, 1.81, 33.11], [1.08, 1.86, 33.15], [2.31, 0.72, 32.33], [-1.57, 13.02, 31.53], [1.09, 12.95, 31.52], [2.18, 1.83, 30.73], [0.01, 11.04, 29.78], [0.62, 2.15, 29.54], [0.18, 13.4, 28.86], [0.18, 0.16, 29.18]], "largest_force_eV_per_A": 0.239}, "notes_on_the_results": {"warnings": ["CaGe₂O₅'s bare levels, and so the dipole, are those of its partly filled plane, and may be far from a real surface's. So may the line-up, where the crystals hardly bond.", "Alone, the slab of PtF₄ has states deep in its gap, as a face that isn't fully reconstructed does. Its bare levels, the dipole and the work may therefore be far from a real surface's, and so may the line-up where the crystals hardly bond.", "The joined cell has rearranged, moving an atom of O in CaGe₂O₅ by 1.3 Å and an atom of F in PtF₄ by 2.2 Å, and another search could end elsewhere.", "Alone, the slab of PtF₄ has rearranged, moving an atom of F by 1.9 Å. Its bare levels are that slab's, and the work is measured against it."]}, "run_times": ["structure search with the learned potential PET-MAD and D3 (248 atoms): 995 s on 16 vCPUs (AMD EPYC).", "r²SCAN+rVV10 potentials and edges of a bulk crystal in our DFT code, 2 runs (10 to 16 atoms): 7 to 12 s each on 16 vCPUs (AMD EPYC).", "HSE06 band edges of a bulk crystal in our DFT code, 2 runs (10 to 16 atoms): 16 to 19 s each on 16 vCPUs (AMD EPYC).", "r²SCAN+rVV10 relaxation of a slab in our DFT code, 3 runs (120 to 248 atoms): 175 to 3,427 s each on 16 vCPUs (Intel Xeon).", "r²SCAN+rVV10 single point of a slab in our DFT code, 3 runs (120 to 248 atoms): 68 to 732 s each on 16 vCPUs (Intel Xeon)."]}